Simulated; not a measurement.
{"series": "Wet etching by F⁻, with 3 further water molecules: SiF with three bridges to a siloxane cage", "what_changes": "the cage", "about": "These values are gathered from the members' own records, and the series may have further members that aren't given here. A pair of members is compared in the methods that have both. The methods disagree on it if two put it in opposite orders, each by more than any stated margin, and it's otherwise too close to tell if one is within that margin. Signs are counted likewise. A percentage is null where the mean size is within the margin. Agreement between methods doesn't show that they're right.", "quantities": [{"quantity": "the free-energy barrier at 25 °C, in kJ/mol, as the largest rise from the separate reactants, their complex or an intermediate", "methods_and_checks": ["Each cluster is a free molecule, whose name gives the bond that breaks after a dash, or as atoms 1 and 2 of its SMILES, and one step's rate isn't a film's etch rate. The functionals' values are def2-TZVPD single points by PySCF 2.15.1, in SMD water unless another continuum is named, on B3LYP-D4's structures, which a learned potential proposed, and with B3LYP-D4's vibrations. Any CCSD(T) is Psi4 1.11's DLPNO, with MP2's correction to the basis limit and ωB97M-V's solvation. The separate reactants are the cluster alone, and the etchant with its waters, each at 1 mol/L but for water, which is pure. Every method's barrier is along the path whose top is the lowest found by ωB97M-V, though it may start from a minimum beside that path, and every method's highest free energy is on that same path, which needn't be the lowest by the other methods. These calculations missed their check against measurements. ωB97M-V's barriers are 13 kJ/mol (17%) off on average for molecules in water, and order 49 of 53 clearly different pairs rightly, but its differences are about as far off as the measured ones are large. Against films' etch rates it's 27 kJ/mol (30%) off for Si, Ge and their compounds, and 44 (54%) too low for metals' oxides. It orders only 24 of 35 clear pairs of films rightly, and wrongly makes nitride faster than silica in dilute HF, and Ge slower than Si in H₂O₂."], "members": [{"member": "SiF–O at a corner of the cage Si₄O₆, whose other corners bear H", "note": "Associative.", "ωB97M-V": 36.1, "PBE0-D3(BJ)": 39.7, "r²SCAN-D4": 32.8, "LC-ωPBE-D3(BJ)": 40.0, "ωB97M-V in C-PCM": 40.1}, {"member": "SiF–O at a corner of the prism Si₆O₉, on the edge between its two triangles, whose other corners bear H", "note": "Associative.", "ωB97M-V": 50.1, "PBE0-D3(BJ)": 55.2, "r²SCAN-D4": 39.6, "LC-ωPBE-D3(BJ)": 54.5, "ωB97M-V in C-PCM": 52.2}, {"member": "SiF–O at a bridgehead of the cage Si(OSiH₂O)₃SiH", "note": "Associative.", "ωB97M-V": 49.0, "PBE0-D3(BJ)": 58.9, "LC-ωPBE-D3(BJ)": 61.4, "ωB97M-V in C-PCM": 48.2}, {"member": "SiF–O at a corner of the cube Si₈O₁₂, whose other corners bear H", "note": "Associative.", "PBE0-D3(BJ)": 71.4, "r²SCAN-D4": 58.3, "LC-ωPBE-D3(BJ)": 78.7, "ωB97M-V in C-PCM": 64.0}]}, {"quantity": "the path's highest free energy above the separate reactants at 25 °C, in kJ/mol", "methods_and_checks": ["Each cluster is a free molecule, whose name gives the bond that breaks after a dash, or as atoms 1 and 2 of its SMILES, and one step's rate isn't a film's etch rate. The functionals' values are def2-TZVPD single points by PySCF 2.15.1, in SMD water unless another continuum is named, on B3LYP-D4's structures, which a learned potential proposed, and with B3LYP-D4's vibrations. Any CCSD(T) is Psi4 1.11's DLPNO, with MP2's correction to the basis limit and ωB97M-V's solvation. The separate reactants are the cluster alone, and the etchant with its waters, each at 1 mol/L but for water, which is pure. Every method's barrier is along the path whose top is the lowest found by ωB97M-V, though it may start from a minimum beside that path, and every method's highest free energy is on that same path, which needn't be the lowest by the other methods. These calculations missed their check against measurements. ωB97M-V's barriers are 13 kJ/mol (17%) off on average for molecules in water, and order 49 of 53 clearly different pairs rightly, but its differences are about as far off as the measured ones are large. Against films' etch rates it's 27 kJ/mol (30%) off for Si, Ge and their compounds, and 44 (54%) too low for metals' oxides. It orders only 24 of 35 clear pairs of films rightly, and wrongly makes nitride faster than silica in dilute HF, and Ge slower than Si in H₂O₂."], "members": [{"member": "SiF–O at a corner of the cage Si₄O₆, whose other corners bear H", "ωB97M-V": 36.1, "PBE0-D3(BJ)": 39.7, "r²SCAN-D4": 32.8, "LC-ωPBE-D3(BJ)": 40.0, "ωB97M-V in C-PCM": 40.1}, {"member": "SiF–O at a corner of the prism Si₆O₉, on the edge between its two triangles, whose other corners bear H", "ωB97M-V": 48.2, "PBE0-D3(BJ)": 55.2, "r²SCAN-D4": 35.7, "LC-ωPBE-D3(BJ)": 54.5, "ωB97M-V in C-PCM": 49.9}, {"member": "SiF–O at a bridgehead of the cage Si(OSiH₂O)₃SiH", "ωB97M-V": 49.0, "PBE0-D3(BJ)": 58.9, "LC-ωPBE-D3(BJ)": 61.4, "ωB97M-V in C-PCM": 48.2}, {"member": "SiF–O at a corner of the cube Si₈O₁₂, whose other corners bear H", "PBE0-D3(BJ)": 71.4, "r²SCAN-D4": 58.3, "LC-ωPBE-D3(BJ)": 78.7, "ωB97M-V in C-PCM": 64.0}]}]}